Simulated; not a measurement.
{"series": "incorporation of an adatom, as the strain changes (dopant: Te; crystal: Si; face: (001)-2×1; cover: none)", "what_changes": "the strain", "about": "These values are gathered from the members' own records, and the series may have further members that aren't given here. A pair of members is compared in the methods that have both. The methods disagree on it if two put it in opposite orders, each by more than any stated margin, and it's otherwise too close to tell if one is within that margin. Signs are counted likewise. A percentage is null where the mean size is within the margin. Agreement between methods doesn't show that they're right.", "quantities": [{"quantity": "the incorporation energy, in eV", "methods_and_checks": ["Plane-wave PAW DFT on slabs in the DFT code, with no zero-point terms. A learned potential proposed the structures, r²SCAN+rVV10 converged them, and any other method is a single point on those. This sort of energy hasn't been checked against measurements. RPBE has no dispersion term, so can put a state that dispersion binds, as it does a large adsorbed molecule, far too high. The methods' agreement is therefore also counted without it."], "members": [{"member": "strained by −3.0% in its plane", "r²SCAN+rVV10": 0.26, "HSE06-D3(BJ)": 0.19, "rev-vdW-DF2": 0.16, "RPBE": 0.33}, {"member": "strained by −1.5% in its plane", "r²SCAN+rVV10": 0.34, "HSE06-D3(BJ)": 0.3, "rev-vdW-DF2": 0.25, "RPBE": 0.41}, {"member": "none", "r²SCAN+rVV10": 0.42, "HSE06-D3(BJ)": 0.4, "rev-vdW-DF2": 0.32, "RPBE": 0.48}, {"member": "strained by +1.5% in its plane", "note": "Its own record lists a doubt.", "r²SCAN+rVV10": 0.44, "HSE06-D3(BJ)": 0.47, "rev-vdW-DF2": 0.5}, {"member": "strained by +3.0% in its plane", "note": "Its own record lists a doubt.", "r²SCAN+rVV10": 0.5, "HSE06-D3(BJ)": 0.53, "rev-vdW-DF2": 0.37, "RPBE": 0.57}]}]}